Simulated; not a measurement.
{"material": "Pnma ThSe₂(100) on P-4m2 InGaAs₂(100) [zincblende (110)]", "family": "junctions of semiconductors and insulators", "design": {"substrate": "InGaAs2", "film": "ThSe2", "fit": 1}, "method": "One abrupt interface between two stoichiometric slabs in vacuum, at 0 K, with the film strained to the substrate. Indices are on the axes of each space group's standard setting. Each crystal was relaxed beforehand in r²SCAN+rVV10 in VASP. The learned potential PET-MAD ranked its faces and endings, and with D3 chose the arrangement, and but for magnetic metals and some other magnets set the film's thinning and inner displacements and each slab's far face, which DFT holds as they are. r²SCAN+rVV10 in our DFT code (PAW, 480 eV, dipole correction) relaxed up to 6 Å on each side of the interface, and the same atoms of each slab alone, for up to three pairs of endings. The values are those of the pair with the highest work of separation less the cost of its two cuts, which is the potential's less what the bare slabs gain in DFT. Band edges are those of the unstrained bulk crystals in HSE06, plus any spin–orbit shift from r²SCAN in VASP, lined up by the atoms' potentials in each slab's middle, and followed to the interface along any field there.", "check_against_measurements": {"summary": "The valence offsets were compared with published measurements on 103 pairs, whatever face was measured, and the conduction offsets on 40, many of them derived from measured gaps. They were 0.91 and 0.93 eV off (root mean square). Half of the valence offsets were within 0.38 eV, but 19 missed by over 1 eV, and the worst by 3.9 eV. Sorted afterwards, those with a face that is said to be made neutral by a partly filled plane, or with a warning of a field, did no better than predicting no change, and those with a gap of over 6 eV were about 1.2 eV off. The work and the dipole are unchecked. About a fifth of the library was added after this comparison: most of its magnets, ordered alloys and semimetals, every crystal of over 24 atoms, and those with Pr, Nd or a noble gas.", "properties": {"valence offset": {"bar": "missed, with a mean error in a change of 0.92 eV, against a bar of 0.35 and 1.76 for predicting no change", "least_change_taken_as_resolved": "0.95 eV"}, "conduction offset": {"bar": "missed, with a mean error in a change of 0.70 eV, against a bar of 0.35 and 1.42 for predicting no change", "least_change_taken_as_resolved": "0.95 eV"}}}, "warnings": ["Under this face, InGaAs₂'s ordered cell has planes with unlike shares of In and Ga, where a random alloy's are alike. So its bare levels and the values belong to this ordering and ending, and needn't be the alloy's.", "InGaAs₂ is a small ordered cell, which stands for a crystal whose mixed atoms are usually disordered. Its gap and band edges may differ from a random one's by a few tenths of an eV.", "Nothing tests how far the two crystals would react in time, or whether this interface could be grown. Other faces, endings or oxygen contents can give very different values."], "caution": "Some of these results are doubtful; see the notes after them.", "substrate": {"formula": "InGaAs2", "space_group": "P-4m2", "lattice_lengths_A": [4.129, 4.129, 5.929], "face": "(100)", "cells_in_the_ending": 1, "outer_planes_before_relaxing": "GaAs, InAs at 2.1 Å", "on_the_relaxed_bare_face": "each element's outermost atom lies at a depth of 0.0 Å for As, 0.8 Å for Ga and 2.2 Å for In", "hse06_gap_eV": 0.56, "r2scan_rvv10_gap_without_spin_orbit_coupling_eV": 0.33, "spin_orbit_coupling_included": true, "bare_ionisation_energy_eV": 5.18, "bare_electron_affinity_eV": 4.62}, "film": {"formula": "ThSe2", "space_group": "Pnma", "lattice_lengths_A": [7.611, 4.432, 9.085], "face": "(100)", "cells_in_the_ending": 1, "outer_planes_before_relaxing": "Se, Se at 1.3 Å, Th₂ at 2.1 Å, Se at 3.0 Å", "on_the_relaxed_bare_face": "each element's outermost atom lies at a depth of 0.0 Å for Se and 1.7 Å for Th", "note": "The lattice lengths are the unstrained crystal's, and the bare levels the strained film's.", "hse06_gap_eV": 1.05, "r2scan_rvv10_gap_without_spin_orbit_coupling_eV": 0.93, "spin_orbit_coupling_included": true, "bare_ionisation_energy_eV": 6.17, "bare_electron_affinity_eV": 5.12}, "fit": "3 cells of ThSe₂(100) on 5 of InGaAs₂(100), with [011] along [02-1], in 122.4 Å² and 228 atoms; the film is strained by +3.8% and −2.4% in the plane and −0.5% along its normal", "values": {"valence_offset_eV": -0.16, "conduction_offset_eV": 0.33, "work_of_separation_J_per_m2": 0.5, "shortest_distance_across_A": 2.39, "interface_dipole_eV": 0.83, "alignment": "straddling (type I), with the lower conduction edge in InGaAs₂ and the higher valence edge in InGaAs₂"}, "standard_errors": {}, "definitions": {"valence_offset_eV": "The film's valence edge less the substrate's.", "conduction_offset_eV": "The film's conduction edge less the substrate's.", "work_of_separation_J_per_m2": "The energy to part the interface into two relaxed slabs, with the film still strained.", "shortest_distance_across_A": "The shortest distance between an atom of the substrate and one of the film.", "interface_dipole_eV": "How far joining raises the film's levels against the substrate's, from where a common vacuum level puts them."}, "search": ["the learned potential PET-MAD, with D3's dispersion, relaxed 32 placings of 2 pairs of endings, and has a work of separation of 0.64 J/m² for this one", "InGaAs₂ ends, before relaxing and in one cell of its face, in GaAs, InAs at 2.1 Å", "ThSe₂ ends, before relaxing and in one cell of its face, in Se, Se at 1.3 Å, Th₂ at 2.1 Å, Se at 3.0 Å", "InGaAs₂'s indices are on its ordered cell's axes, and its (100) is the (110) face of its parent zincblende"], "other_endings": ["in the same DFT with InGaAs₂ ending in InAs, GaAs at 2.1 Å, which ranks 0.08 J/m² behind: valence offset −0.34 eV, conduction offset +0.15 eV, dipole +0.90 eV and work of separation 0.42 J/m², with a bare ionisation energy of 4.94 eV for InGaAs₂ and Se–As nearest across (its joined cell's furthest atom, of Se, moved 1.19 Å; less sure, for next to no gap in the joined cell)"], "bonding": "shortest distance across 2.39 Å (Se–Ga, the film's atom first); contacts within 1.17 times their covalent radii and 0.7 Å of both atoms' shortest: Se–Ga 3.3 per nm² at 2.39–2.70 Å, Se–As 0.8 per nm² at 2.40 Å, Th–As 3.3 per nm² at 3.03–3.29 Å", "structure": {"cell_A": [[-8.257, 5.929, 0.0], [-4.129, -11.858, 0.0], [0.0, 0.0, 60.48]], "symbols": "In As Ga As In As Ga As In As Ga As In As Ga As In As Ga As In As Ga As In As Ga As In As Ga As In As Ga As In As Ga As In As Ga As In As Ga As In As Ga As In As Ga As In As Ga As In As Ga As In As Ga As In As Ga As In As Ga As In As Ga As In As Ga As In As Ga As In As Ga As In As Ga As In As Ga As In As Ga As In As Ga As In As Ga As In As Ga As In As Ga As Se Se Th Th Se Se Se Se Th Th Se Se Se Se Th Th Se Se Se Se Th Th Se Se Se Se Th Th Se Se Se Se Th Th Se Se Se Se Th Th Se Se Se Se Th Th Se Se Se Se Th Th Se Se Se Se Th Th Se Se Se Se Th Th Se Se Se Se Th Th Se Se Se Se Th Th Se Se Se Se Th Th Se Se Se Se Th Th Se Se Se Se Th Th Se Se Se Se Th Th Se Se Se Se Th Th Se Se", "substrate_atoms": 120, "positions_from_the_learned_potential_A": [[-8.26, -6.35, 7.44], [-6.2, -1.83, 6.8], [-6.19, -2.95, 9.0], [-8.26, -4.32, 9.05], [-8.26, -5.93, 11.14], [-6.19, -1.62, 11.11], [-6.19, -2.96, 13.19], [-8.26, -4.33, 13.19], [-8.26, -5.93, 15.25], [-6.19, -1.6, 15.25], [-6.19, -2.96, 17.32], [-8.26, -4.33, 17.32], [-8.26, -5.93, 19.38], [-6.19, -1.6, 19.38], [-6.19, -2.96, 21.44], [-8.26, -4.33, 21.44], [-8.26, -5.93, 23.51], [-6.19, -1.6, 23.51], [-6.19, -3.02, 25.49], [-8.24, -4.39, 25.63], [-8.26, -5.92, 27.8], [-6.2, -1.41, 27.38], [-6.3, -3.04, 29.05], [-8.17, -4.27, 29.91], [-8.26, -0.42, 7.44], [-6.2, 4.1, 6.8], [-6.19, 2.98, 9.0], [-8.26, 1.6, 9.05], [-8.26, -0.01, 11.14], [-6.19, 4.31, 11.11], [-6.19, 2.96, 13.19], [-8.26, 1.6, 13.19], [-8.26, 0.0, 15.25], [-6.19, 4.33, 15.25], [-6.19, 2.96, 17.32], [-8.26, 1.6, 17.32], [-8.26, 0.0, 19.38], [-6.19, 4.33, 19.38], [-6.19, 2.96, 21.44], [-8.26, 1.6, 21.44], [-8.26, 0.0, 23.51], [-6.19, 4.33, 23.51], [-6.2, 2.97, 25.56], [-8.27, 1.6, 25.59], [-8.35, 0.05, 27.69], [-6.22, 4.39, 27.58], [-6.15, 2.91, 29.49], [-8.15, 1.41, 29.91], [-4.13, -6.35, 7.44], [-2.07, -1.83, 6.8], [-2.06, -2.95, 9.0], [-4.13, -4.32, 9.05], [-4.13, -5.93, 11.14], [-2.06, -1.62, 11.11], [-2.06, -2.96, 13.19], [-4.13, -4.33, 13.19], [-4.13, -5.93, 15.25], [-2.06, -1.6, 15.25], [-2.06, -2.96, 17.32], [-4.13, -4.33, 17.32], [-4.13, -5.93, 19.38], [-2.06, -1.6, 19.38], [-2.06, -2.96, 21.44], [-4.13, -4.33, 21.44], [-4.13, -5.93, 23.51], [-2.06, -1.6, 23.51], [-2.06, -2.97, 25.51], [-4.12, -4.37, 25.63], [-4.16, -6.14, 27.6], [-2.01, -1.57, 27.53], [-1.85, -3.12, 29.4], [-4.15, -4.2, 29.4], [-4.13, -0.42, 7.44], [-6.2, -7.76, 6.8], [-6.19, -8.88, 9.0], [-4.13, 1.6, 9.05], [-4.13, -0.01, 11.14], [-6.19, -7.55, 11.11], [-6.19, -8.89, 13.19], [-4.13, 1.6, 13.19], [-4.13, 0.0, 15.25], [-6.19, -7.53, 15.25], [-6.19, -8.89, 17.32], [-4.13, 1.6, 17.32], [-4.13, 0.0, 19.38], [-6.19, -7.53, 19.38], [-6.19, -8.89, 21.44], [-4.13, 1.6, 21.44], [-4.13, 0.0, 23.51], [-6.19, -7.53, 23.51], [-6.21, -8.92, 25.55], [-4.14, 1.58, 25.63], [-4.07, 0.04, 27.78], [-6.27, -7.62, 27.67], [-6.25, -9.13, 29.6], [-4.21, 1.46, 30.04], [-8.26, 5.51, 7.44], [-10.33, -1.83, 6.8], [-10.32, -2.95, 9.0], [-4.13, -10.25, 9.05], [-8.26, 5.92, 11.14], [-10.32, -1.62, 11.11], [-10.32, -2.96, 13.19], [-4.13, -10.26, 13.19], [0.0, 0.0, 15.25], [-10.32, -1.6, 15.25], [-10.32, -2.96, 17.32], [-4.13, -10.26, 17.32], [0.0, 0.0, 19.38], [-10.32, -1.6, 19.38], [-10.32, -2.96, 21.44], [-4.13, -10.26, 21.44], [0.0, 0.0, 23.51], [-10.32, -1.6, 23.51], [-10.31, -3.02, 25.52], [-4.13, -10.28, 25.63], [-4.13, -11.75, 27.82], [-10.3, -1.69, 27.57], [-10.35, -3.06, 29.61], [-4.14, -10.36, 30.13], [-5.36, -9.86, 53.68], [-4.51, -6.43, 53.07], [-6.94, -6.68, 51.59], [-11.39, -3.23, 52.02], [-8.32, -4.18, 51.38], [-5.86, -8.91, 50.13], [-5.17, -5.16, 49.6], [-10.97, -4.06, 49.03], [-8.16, -4.56, 48.07], [-4.03, -7.52, 48.07], [-6.83, -7.02, 47.24], [-5.15, -10.21, 46.39], [-5.89, -3.93, 45.97], [-4.22, -7.13, 45.12], [-7.02, -6.62, 44.29], [-11.15, -3.66, 44.28], [-8.34, -4.16, 43.45], [-5.9, -8.88, 42.6], [-5.15, -5.27, 42.18], [-10.96, -4.05, 41.33], [-8.16, -4.56, 40.5], [-4.03, -7.52, 40.5], [-6.83, -7.02, 39.67], [-5.15, -10.21, 38.82], [-5.89, -3.93, 38.4], [-4.22, -7.13, 37.55], [-7.02, -6.62, 36.72], [-11.11, -3.67, 36.65], [-8.27, -4.1, 35.72], [-5.74, -8.91, 35.15], [-5.21, -5.25, 34.65], [-10.74, -4.05, 33.45], [-7.87, -5.09, 32.83], [-4.02, -7.52, 33.15], [-6.52, -7.61, 31.7], [-4.65, -4.84, 31.67], [-5.36, 0.02, 53.68], [-8.64, -8.41, 53.07], [-6.94, 3.2, 51.59], [-3.13, 0.72, 52.02], [-8.32, 5.71, 51.38], [-5.86, 0.97, 50.13], [-9.3, -7.14, 49.6], [-2.71, -0.11, 49.03], [-8.16, 5.32, 48.07], [-4.03, 2.36, 48.07], [-6.83, 2.86, 47.24], [-5.15, -0.33, 46.39], [-10.02, -5.91, 45.97], [-4.22, 2.76, 45.12], [-7.02, 3.26, 44.29], [-2.89, 0.3, 44.28], [-0.09, -0.21, 43.45], [-5.9, 1.01, 42.6], [-9.28, -7.24, 42.18], [-2.7, -0.1, 41.33], [-8.16, 5.32, 40.5], [-4.03, 2.36, 40.5], [-6.83, 2.86, 39.67], [-5.15, -0.33, 38.82], [-10.02, -5.91, 38.4], [-4.22, 2.76, 37.55], [-7.02, 3.26, 36.72], [-2.83, 0.36, 36.72], [-8.32, 5.66, 35.73], [-6.08, 0.82, 35.03], [-9.14, -7.16, 34.71], [-2.79, 0.21, 33.67], [-8.16, 5.44, 32.73], [-4.38, 2.53, 32.93], [-7.18, 2.75, 32.58], [-9.78, -6.77, 31.18], [-9.49, -1.95, 53.68], [-8.64, 1.48, 53.07], [-2.81, -4.7, 51.59], [-7.26, -1.25, 52.02], [-4.19, -2.2, 51.38], [-9.99, -1.0, 50.13], [-9.3, 2.74, 49.6], [-6.84, -2.08, 49.03], [-4.03, -2.58, 48.07], [-8.16, 0.38, 48.07], [-2.71, -5.04, 47.24], [-9.28, -2.3, 46.39], [-1.77, -1.96, 45.97], [-8.34, 0.78, 45.12], [-2.89, -4.64, 44.29], [-7.02, -1.68, 44.28], [-4.22, -2.19, 43.45], [-10.02, -0.97, 42.6], [-9.28, 2.64, 42.18], [-6.83, -2.07, 41.33], [-4.03, -2.58, 40.5], [-8.16, 0.38, 40.5], [-2.71, -5.04, 39.67], [-9.28, -2.3, 38.82], [-1.77, -1.96, 38.4], [-8.34, 0.78, 37.55], [-2.89, -4.64, 36.72], [-7.04, -1.66, 36.76], [-4.27, -2.12, 36.0], [-10.01, -1.05, 35.09], [-1.48, -3.44, 34.45], [-6.86, -2.18, 32.89], [-3.96, -2.47, 33.21], [-8.39, 0.26, 32.94], [-10.23, -1.1, 31.19], [-2.17, -1.51, 31.14]], "relaxed_positions_A": [[-8.26, -6.35, 7.44], [-6.2, -1.83, 6.8], [-6.19, -2.95, 9.0], [-8.26, -4.32, 9.05], [-8.26, -5.93, 11.14], [-6.19, -1.62, 11.11], [-6.19, -2.96, 13.19], [-8.26, -4.33, 13.19], [-8.26, -5.93, 15.25], [-6.19, -1.6, 15.25], [-6.19, -2.96, 17.32], [-8.26, -4.33, 17.32], [-8.26, -5.93, 19.38], [-6.19, -1.6, 19.38], [-6.19, -2.96, 21.44], [-8.26, -4.33, 21.44], [-8.26, -5.93, 23.51], [-6.19, -1.6, 23.51], [-6.18, -3.01, 25.5], [-8.24, -4.37, 25.63], [-8.25, -5.9, 27.8], [-6.2, -1.42, 27.39], [-6.29, -3.01, 29.14], [-8.17, -4.27, 29.9], [-8.26, -0.42, 7.44], [-6.2, 4.1, 6.8], [-6.19, 2.98, 9.0], [-8.26, 1.6, 9.05], [-8.26, -0.01, 11.14], [-6.19, 4.31, 11.11], [-6.19, 2.96, 13.19], [-8.26, 1.6, 13.19], [-8.26, 0.0, 15.25], [-6.19, 4.33, 15.25], [-6.19, 2.96, 17.32], [-8.26, 1.6, 17.32], [-8.26, 0.0, 19.38], [-6.19, 4.33, 19.38], [-6.19, 2.96, 21.44], [-8.26, 1.6, 21.44], [-8.26, 0.0, 23.51], [-6.19, 4.33, 23.51], [-6.19, 2.97, 25.56], [-8.26, 1.6, 25.58], [-8.35, 0.05, 27.7], [-6.2, 4.39, 27.58], [-6.12, 2.96, 29.56], [-8.12, 1.44, 29.9], [-4.13, -6.35, 7.44], [-2.07, -1.83, 6.8], [-2.06, -2.95, 9.0], [-4.13, -4.32, 9.05], [-4.13, -5.93, 11.14], [-2.06, -1.62, 11.11], [-2.06, -2.96, 13.19], [-4.13, -4.33, 13.19], [-4.13, -5.93, 15.25], [-2.06, -1.6, 15.25], [-2.06, -2.96, 17.32], [-4.13, -4.33, 17.32], [-4.13, -5.93, 19.38], [-2.06, -1.6, 19.38], [-2.06, -2.96, 21.44], [-4.13, -4.33, 21.44], [-4.13, -5.93, 23.51], [-2.06, -1.6, 23.51], [-2.06, -2.97, 25.52], [-4.12, -4.37, 25.62], [-4.15, -6.12, 27.62], [-2.02, -1.6, 27.53], [-1.83, -3.14, 29.42], [-4.15, -4.2, 29.44], [-4.13, -0.42, 7.44], [-6.2, -7.76, 6.8], [-6.19, -8.88, 9.0], [-4.13, 1.6, 9.05], [-4.13, -0.01, 11.14], [-6.19, -7.55, 11.11], [-6.19, -8.89, 13.19], [-4.13, 1.6, 13.19], [-4.13, 0.0, 15.25], [-6.19, -7.53, 15.25], [-6.19, -8.89, 17.32], [-4.13, 1.6, 17.32], [-4.13, 0.0, 19.38], [-6.19, -7.53, 19.38], [-6.19, -8.89, 21.44], [-4.13, 1.6, 21.44], [-4.13, 0.0, 23.51], [-6.19, -7.53, 23.51], [-6.21, -8.91, 25.56], [-4.13, 1.57, 25.64], [-4.07, 0.03, 27.8], [-6.26, -7.62, 27.68], [-6.24, -9.11, 29.65], [-4.21, 1.46, 30.05], [-8.26, 5.51, 7.44], [-10.33, -1.83, 6.8], [-10.32, -2.95, 9.0], [-4.13, -10.25, 9.05], [-8.26, 5.92, 11.14], [-10.32, -1.62, 11.11], [-10.32, -2.96, 13.19], [-4.13, -10.26, 13.19], [0.0, 0.0, 15.25], [-10.32, -1.6, 15.25], [-10.32, -2.96, 17.32], [-4.13, -10.26, 17.32], [0.0, 0.0, 19.38], [-10.32, -1.6, 19.38], [-10.32, -2.96, 21.44], [-4.13, -10.26, 21.44], [0.0, 0.0, 23.51], [-10.32, -1.6, 23.51], [-10.32, -3.02, 25.52], [-4.14, -10.29, 25.63], [-4.13, -11.78, 27.82], [-10.3, -1.69, 27.56], [-10.34, -3.04, 29.63], [-4.13, -10.38, 30.08], [-5.38, -9.81, 53.71], [-4.53, -6.37, 53.1], [-6.96, -6.62, 51.62], [-11.41, -3.18, 52.04], [-8.33, -4.12, 51.41], [-5.88, -8.85, 50.15], [-5.19, -5.11, 49.63], [-10.98, -4.0, 49.06], [-8.17, -4.5, 48.1], [-4.05, -7.47, 48.1], [-6.85, -6.96, 47.27], [-5.17, -10.15, 46.42], [-5.91, -3.88, 46.0], [-4.23, -7.07, 45.15], [-7.03, -6.56, 44.32], [-11.16, -3.6, 44.31], [-8.36, -4.11, 43.48], [-5.91, -8.82, 42.63], [-5.17, -5.21, 42.21], [-10.98, -4.0, 41.36], [-8.17, -4.5, 40.53], [-4.05, -7.47, 40.53], [-6.85, -6.96, 39.7], [-5.17, -10.15, 38.84], [-5.91, -3.88, 38.42], [-4.23, -7.07, 37.58], [-7.03, -6.56, 36.74], [-11.11, -3.58, 36.63], [-8.25, -4.05, 35.7], [-5.75, -8.88, 35.18], [-5.22, -5.2, 34.65], [-10.72, -4.05, 33.39], [-7.85, -5.07, 32.81], [-3.94, -7.47, 33.24], [-6.48, -7.69, 31.76], [-4.73, -4.89, 31.66], [-5.38, 0.08, 53.71], [-8.66, -8.35, 53.1], [-6.96, 3.26, 51.62], [-3.15, 0.78, 52.04], [-8.33, 5.76, 51.41], [-5.88, 1.03, 50.15], [-9.32, -7.08, 49.63], [-2.72, -0.05, 49.06], [-8.17, 5.38, 48.1], [-4.05, 2.41, 48.1], [-6.85, 2.92, 47.27], [-5.17, -0.27, 46.42], [-10.04, -5.86, 46.0], [-4.23, 2.81, 45.15], [-7.03, 3.32, 44.32], [-2.91, 0.35, 44.31], [-0.1, -0.15, 43.48], [-5.91, 1.06, 42.63], [-9.3, -7.19, 42.21], [-2.72, -0.04, 41.36], [-8.17, 5.38, 40.53], [-4.05, 2.41, 40.53], [-6.85, 2.92, 39.7], [-5.17, -0.27, 38.84], [-10.04, -5.86, 38.42], [-4.23, 2.81, 37.58], [-7.03, 3.32, 36.74], [-2.82, 0.4, 36.74], [-8.3, 5.72, 35.7], [-6.11, 0.88, 35.08], [-9.11, -7.14, 34.72], [-2.84, 0.18, 33.7], [-8.2, 5.48, 32.69], [-4.43, 2.49, 32.99], [-7.24, 2.78, 32.57], [-9.78, -6.79, 31.19], [-9.51, -1.9, 53.71], [-8.66, 1.53, 53.1], [-2.83, -4.65, 51.62], [-7.28, -1.2, 52.04], [-4.2, -2.14, 51.41], [-10.01, -0.95, 50.15], [-9.32, 2.8, 49.63], [-6.85, -2.03, 49.06], [-4.05, -2.53, 48.1], [-8.18, 0.44, 48.1], [-2.72, -4.99, 47.27], [-9.3, -2.25, 46.42], [-1.78, -1.9, 46.0], [-8.36, 0.83, 45.15], [-2.91, -4.59, 44.32], [-7.04, -1.62, 44.31], [-4.23, -2.13, 43.48], [-10.04, -0.92, 42.63], [-9.3, 2.69, 42.21], [-6.85, -2.02, 41.36], [-4.05, -2.53, 40.53], [-8.18, 0.44, 40.53], [-2.72, -4.99, 39.7], [-9.3, -2.25, 38.84], [-1.78, -1.9, 38.42], [-8.36, 0.83, 37.58], [-2.91, -4.59, 36.74], [-7.1, -1.61, 36.82], [-4.32, -2.07, 35.98], [-9.96, -1.03, 35.17], [-1.48, -3.4, 34.5], [-6.84, -2.16, 32.68], [-3.96, -2.53, 33.2], [-8.42, 0.24, 32.95], [-10.28, -1.1, 31.15], [-2.19, -1.5, 31.12]], "largest_force_eV_per_A": 0.056}, "notes_on_the_results": {"warnings": ["The joined cell has rearranged, moving an atom of Se in ThSe₂ by 2.4 Å, and another search could end elsewhere."]}, "run_times": ["structure search with the learned potential PET-MAD and D3 (228 atoms): 419 s on 16 vCPUs (AMD EPYC).", "r²SCAN+rVV10 potentials and edges of a bulk crystal in our DFT code, 2 runs (4 to 12 atoms): 6 to 7 s each on 16 vCPUs (AMD EPYC).", "HSE06 band edges of a bulk crystal in our DFT code, 2 runs (4 to 12 atoms): 7 to 12 s each on 16 vCPUs (AMD EPYC).", "r²SCAN+rVV10 relaxation of a slab in our DFT code, 5 runs (108 to 228 atoms): 88 to 2,417 s each on 16 vCPUs (AMD EPYC, Intel Xeon).", "r²SCAN+rVV10 single point of a slab in our DFT code, 5 runs (108 to 228 atoms): 96 to 685 s each on 16 vCPUs (AMD EPYC, Intel Xeon)."]}